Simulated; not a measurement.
{"formula": "V2Te9", "space_group": "C2/c", "property": "Bader charges", "method": {"name": "r²SCAN+rVV10, with Bader's analysis of the density", "program": "our DFT code", "known_error": "In our tests on over 100 crystals, our DFT code's and VASP's mean charges of an element differed by 0.01 e in the median, and by about 0.3 e at most, in perchlorates, where our DFT code's match a calculation with all the electrons."}, "notes": ["Sites are numbered by element in the order of the structure's list, and are given only where an element's atoms differ by 0.05 e or more.", "A Bader charge is not an oxidation state: in a salt it's usually smaller, and in an alloy it also counts how the atoms share the space.", "Our own script averages the atoms' charges, and gives any maximum of the density on a bond between two like atoms of a non-metal or metalloid to those atoms.", "The values leave out spin–orbit coupling.", "The remaining notes are on the crystal's structure and ground state.", "Without a U, the gap in r²SCAN+rVV10 of a compound with moments on an open d shell can be several times too narrow.", "r²SCAN+rVV10 can choose the wrong magnetic order, or give one to a crystal that really has none."], "values": {"mean_charges_e": {"V": 1.15, "Te": -0.26}, "charges_of_unlike_sites_e": {"Te1": -0.29, "Te2": -0.18, "Te3": -0.28, "Te4": -0.27, "Te5": -0.28}, "mean_basin_volumes_Å3": {"V": 11.2, "Te": 36.0}}, "structure": {"cell": {"a": 11.591, "b": 13.479, "c": 8.926, "beta": 93.46}, "sites": [["V", "8f", 0.1244, 0.2348, 0.4126], ["Te", "4e", 0, 0.086, 0.25], ["Te", "8f", 0.0648, 0.1515, 0.9484], ["Te", "8f", 0.1009, 0.3202, 0.1185], ["Te", "8f", 0.1637, 0.3362, 0.684], ["Te", "8f", 0.2469, 0.4163, 0.4386]], "relaxed_in": "r²SCAN+rVV10", "starting_structure": "a guess, made by putting other elements into another crystal's structure, and relaxing or resizing it with learned potentials"}, "ground_state": {"method": "r²SCAN+rVV10", "program": "our DFT code", "energy_above_hull_meV_per_atom": 89, "magnetic_order": "antiferromagnetic"}, "run_times": {"this_property": ["Our DFT code, r²SCAN+rVV10 single point with Bader charges (44 atoms, 36 k-points, spin-polarised): 7.4 min on 16 vCPUs (AMD EPYC)."]}}